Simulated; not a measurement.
{"property": "ideal shear strength", "host": "TiN", "host_structure": "rock-salt", "load": "shear on (1 1 1) along [1 1 -2]", "series": ["Ideal strengths of rock-salt TiN", "The ideal strength of rock-salt crystals in shear on (1 1 1) along [1 1 -2]"], "definition": "The crystal's (1 1 1) planes, whose normal is z, are sheared evenly towards [1 1 -2], which is x, with its atoms and the other five stresses relaxed. The ideal strength is the first peak of the true stress against the engineering strain, along a path that keeps the cell's periodicity and the symmetry that the load leaves. It is an upper bound for a crystal with no defects, and real ones usually fail far below it.", "method": "r²SCAN, PBEsol and RPBE each relaxed the crystal and followed its own path, in VASP 6.6.1 (a patched build), in a cell of 2 atoms with 8,000 k-points and Methfessel–Paxton smearing of 0.2 eV. All values are from plane waves to 600 eV and the PAW datasets Ti_sv_GW and N_GW_new. Stresses were corrected for the basis's Pulay stress. An optimiser of ours relaxed whatever the load's symmetry leaves free, until what was left should change the stress by about 1% or 0.02 GPa, though a point, even the peak, can be some 6% high where the crystal is about to give way. The highest point was then nudged, within that symmetry, and relaxed again more tightly. A fall of under 2% or 0.12 GPa isn't counted as a peak. The peak is the highest calculated point, so its strain can be off by half a step, and its stress can be about 2% low. The runs had no spin, and at the highest stress a start from parallel moments found no lower state. r²SCAN's path was tested near its highest stress, and further back if it was unstable there. The test took the phonons by finite displacements (Phonopy), at the 16 wavevectors of a supercell of 32 atoms with 216 k-points, and long waves in every direction from the elastic constants under that stress. It misses instabilities at other wavevectors, and any that has healed by that strain. Wavevectors are in the conventional cell's reciprocal vectors. A long wave's stiffness isn't given where a phonon at Γ is imaginary. There is no spin–orbit coupling, zero-point motion or temperature.", "known_errors": "On the cases calculated so far, the main method missed its check against published measurements, most of them taken from abstracts or at second hand: a crystal's lowest limit in shear differed from the stress at an indenter's first pop-in by 38% (1.9 GPa) at the median of 22 crystals, and was the higher in 12, and the order was right in 83% of the pairs whose measurements differ by over 30%. In a sample of cases, a finer k-mesh with less smearing moved most peaks by under 1%, but several metals' by up to 7%. Where a curve pauses, the mesh can also decide whether that pause counts as the first peak, and so change the value severalfold. Single points in a second code, our DFT code, on the same structures gave most peak stresses within 2%, and all over 1 GPa within 6%. A metal's first slope is less certain than its peak. ", "peak_stress_GPa": {"r2SCAN": 50.4, "PBEsol": 53.4, "RPBE": 43.2}, "agreement": "The methods span 10.2 GPa, or 21% of their mean size.", "strain_at_the_peak_percent": {"r2SCAN": 45.5, "PBEsol": 45.5, "RPBE": 42.0}, "how_the_path_ends": {"r2SCAN, PBEsol and RPBE": "The stress passes through a smooth peak."}, "earlier_instability": "In r²SCAN the path becomes unstable at about 16.3% strain and 32.3 GPa, which is 64% of its highest stress, by a soft phonon at q = (0.5, -0.5, 0). Beyond that the crystal would leave this path. It may fail there, or turn into a less symmetric form that carries more, which wasn't followed.", "peak_stress_over_modulus_under_this_load_r2SCAN": 0.226, "unstrained_crystal": {"space_group": "Fm-3m (225)", "conventional_cell_to_which_the_indices_refer": {"r2SCAN": {"a_ang": 4.231}, "PBEsol": {"a_ang": 4.204}, "RPBE": {"a_ang": 4.273}}, "modulus_under_this_load_from_the_elastic_constants_r2SCAN_GPa": 223, "the_same_from_a_parabola_through_the_path's_first_three_points_r2SCAN_GPa": 226, "structure_r2SCAN": {"cell_ang": [[-0.864, 1.496, 2.443], [-0.864, -1.496, 2.443], [1.727, 0.0, 2.443]], "atoms_ang": ["Ti 0.000 0.000 0.000", "N 0.000 0.000 3.664"]}}, "path_r2SCAN": {"columns": ["strain_percent", "stress_GPa", "energy_meV_per_atom", "volume_change_percent", "strain_along_z_percent", "the_Ti–N_bond_that_stretches_most_ang"], "rows": ["0.0 | 0.0 | 0.0 | 0.0 | 0.0 | 2.116", "1.4 | 3.14 | 1.3 | 0.0 | 0.0 | 2.122", "3.5 | 7.74 | 8.0 | 0.1 | 0.1 | 2.133", "7.0 | 15.1 | 31.6 | 0.5 | 0.5 | 2.152", "10.5 | 22.4 | 70.2 | 1.0 | 1.1 | 2.173", "14.0 | 28.8 | 122.7 | 1.8 | 1.8 | 2.196", "17.5 | 34.1 | 186.9 | 2.8 | 2.9 | 2.222", "21.0 | 38.7 | 260.8 | 3.9 | 4.0 | 2.248", "24.5 | 42.2 | 342.1 | 5.2 | 5.3 | 2.277", "28.0 | 44.5 | 428.3 | 6.7 | 6.6 | 2.307", "31.5 | 46.4 | 518.5 | 8.2 | 8.2 | 2.339", "35.0 | 47.9 | 612.0 | 10.0 | 9.8 | 2.373", "38.5 | 49.1 | 708.4 | 12.0 | 11.5 | 2.409", "42.0 | 50.0 | 806.4 | 14.3 | 13.2 | 2.449", "45.5 | 50.4 | 907.1 | 16.7 | 15.0 | 2.489", "49.0 | 50.1 | 1008.6 | 19.4 | 16.9 | 2.532", "52.5 | 49.2 | 1112.4 | 22.2 | 19.1 | 2.577"]}, "tests_of_stability_r2SCAN": {"columns": ["strain_percent", "lowest_phonon", "stiffness_of_the_softest_long_wave_GPa"], "rows": ["14.0 | 1.94 THz at q = (0.5, -0.5, 0) | 127.4", "17.5 | 1.42i THz at q = (0.5, -0.5, 0) | 104.2", "21.0 | 2.51i THz at q = (0.5, -0.5, 0) | 75.6", "24.5 | 3.45i THz at q = (0.5, -0.5, 0) | 50.5", "38.5 | 9.91i THz at Γ | –"]}, "path_PBEsol_strain_percent_and_stress_GPa": "0.0 0.0; 1.4 3.2; 3.5 7.89; 7.0 15.5; 10.5 22.9; 14.0 29.5; 17.5 35.0; 21.0 39.9; 24.5 43.7; 28.0 46.4; 31.5 48.8; 35.0 50.7; 38.5 52.3; 42.0 53.2; 45.5 53.4; 49.0 52.9; 52.5 51.7", "path_RPBE_strain_percent_and_stress_GPa": "0.0 0.0; 1.4 2.74; 3.5 6.76; 7.0 13.2; 10.5 19.6; 14.0 25.1; 17.5 29.7; 21.0 33.7; 24.5 36.7; 28.0 38.7; 31.5 40.3; 35.0 41.6; 38.5 42.6; 42.0 43.2; 45.5 43.0; 49.0 42.4; 52.5 41.4", "at_the_highest_stress_r2SCAN": {"space_group": "C2/m (12)", "stresses_xx_yy_zz_yz_xz_xy_GPa_tension_positive": [0.01, -0.02, -0.05, 0.0, 50.4, 0.0], "bonds_in_the_cell_with_their_lengths_unstrained_and_here_ang": ["4 Ti–N: 2.12 to 2.49", "2 Ti–N: 2.12 to 1.89"], "structure": {"cell_ang": [[0.201, 1.439, 2.81], [0.201, -1.439, 2.81], [2.933, 0.0, 2.81]], "atoms_ang": ["Ti 0.000 0.000 0.000", "N 1.667 0.000 4.216"]}}, "run_times": ["r²SCAN relaxation of the crystal, in VASP (2 atoms): 165 s on 16 vCPUs (AMD EPYC).", "r²SCAN relaxations along the path, in VASP, 3 runs (2 atoms): 471 to 1,388 s each on 16 vCPUs (AMD EPYC, Intel Xeon).", "r²SCAN single point at the peak, and a trial of moments, in VASP (2 atoms): 897 s on 16 vCPUs (AMD EPYC).", "r²SCAN phonons and stiffness of the unstrained crystal, in VASP (32 atoms): 1,745 s on 32 vCPUs (AMD EPYC).", "r²SCAN phonons and stiffness of the strained crystal, in VASP, 5 runs (32 atoms): 5,877 to 9,606 s each on 32 vCPUs (AMD EPYC, Intel Xeon).", "PBEsol relaxation of the crystal, in VASP (2 atoms): 27 s on 16 vCPUs (AMD EPYC).", "PBEsol relaxations along the path, in VASP (2 atoms): 1,106 s on 16 vCPUs (AMD EPYC).", "RPBE relaxation of the crystal, in VASP (2 atoms): 20 s on 16 vCPUs (AMD EPYC).", "RPBE relaxations along the path, in VASP (2 atoms): 1,143 s on 16 vCPUs (AMD EPYC)."]}